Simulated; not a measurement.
{"material": "I4/mmm OsAl₂(001) on P6₃/mmc CuScO₂(10-10)", "family": "junctions of semiconductors and insulators", "design": {"substrate": "CuScO2", "film": "OsAl2", "fit": 1}, "method": "One abrupt interface between two stoichiometric slabs in vacuum, at 0 K, with the film strained to the substrate. Indices are on the axes of each space group's standard setting. Each crystal was relaxed beforehand in r²SCAN+rVV10 in VASP. The learned potential PET-MAD ranked its faces and endings, and with D3 chose the arrangement, and but for magnetic metals and some other magnets set the film's thinning and inner displacements and each slab's far face, which DFT holds as they are. r²SCAN+rVV10 in our DFT code (PAW, 480 eV, dipole correction) relaxed up to 6 Å on each side of the interface, and the same atoms of each slab alone, for up to three pairs of endings. The values are those of the pair with the highest work of separation less the cost of its two cuts, which is the potential's less what the bare slabs gain in DFT. Band edges are those of the unstrained bulk crystals in HSE06, plus any spin–orbit shift from r²SCAN in VASP, lined up by the atoms' potentials in each slab's middle, and followed to the interface along any field there.", "check_against_measurements": {"summary": "The valence offsets were compared with published measurements on 103 pairs, whatever face was measured, and the conduction offsets on 40, many of them derived from measured gaps. They were 0.91 and 0.93 eV off (root mean square). Half of the valence offsets were within 0.38 eV, but 19 missed by over 1 eV, and the worst by 3.9 eV. Sorted afterwards, those with a face that is said to be made neutral by a partly filled plane, or with a warning of a field, did no better than predicting no change, and those with a gap of over 6 eV were about 1.2 eV off. The work and the dipole are unchecked. About a fifth of the library was added after this comparison: most of its magnets, ordered alloys and semimetals, every crystal of over 24 atoms, and those with Pr, Nd or a noble gas.", "properties": {"valence offset": {"bar": "missed, with a mean error in a change of 0.92 eV, against a bar of 0.35 and 1.76 for predicting no change", "least_change_taken_as_resolved": "0.95 eV"}, "conduction offset": {"bar": "missed, with a mean error in a change of 0.70 eV, against a bar of 0.35 and 1.42 for predicting no change", "least_change_taken_as_resolved": "0.95 eV"}}}, "known_limit": "Our DFT code often warns that a k-mesh, which is shifted off Γ, lacks the crystal's symmetry. For 107 bulk crystals with that warning, the HSE06 gaps were within 0.1 eV of VASP's. Its effect on the slabs is untested.", "warnings": ["Nothing tests how far the two crystals would react in time, or whether this interface could be grown. Other faces, endings or oxygen contents can give very different values."], "caution": "Some of these results are doubtful; see the notes after them.", "substrate": {"formula": "CuScO2", "space_group": "P6_3/mmc", "lattice_lengths_A": [3.212, 3.212, 11.378], "face": "(10-10)", "cells_in_the_ending": 1, "outer_planes_before_relaxing": "CuO₂, Sc₂ at 0.9 Å, CuO₂ at 1.9 Å, CuO₂ at 2.8 Å", "on_the_relaxed_bare_face": "each element's outermost atom lies at a depth of 0.0 Å for O, 0.1 Å for Cu and 0.9 Å for Sc", "hse06_gap_eV": 3.65, "r2scan_rvv10_gap_without_spin_orbit_coupling_eV": 2.55, "spin_orbit_coupling_included": true, "bare_ionisation_energy_eV": 5.73, "bare_electron_affinity_eV": 2.08}, "film": {"formula": "OsAl2", "space_group": "I4/mmm", "lattice_lengths_A": [3.149, 3.149, 8.285], "face": "(001)", "cells_in_the_ending": 1, "outer_planes_before_relaxing": "Al, Os at 1.3 Å, Al at 2.7 Å", "on_the_relaxed_bare_face": "each element's outermost atom lies at a depth of 0.0 Å for Al and 1.3 Å for Os", "note": "The lattice lengths are the unstrained crystal's, and the bare levels the strained film's.", "hse06_gap_eV": 1.03, "r2scan_rvv10_gap_without_spin_orbit_coupling_eV": 0.5, "spin_orbit_coupling_included": true, "bare_ionisation_energy_eV": 3.98, "bare_electron_affinity_eV": 2.95}, "fit": "7 cells of OsAl₂(001) on 2 of CuScO₂(10-10), with [010] along [1-210], in 73.1 Å² and 238 atoms; the film is strained by +3.2% and +2.0% in the plane and −1.6% along its normal", "values": {"valence_offset_eV": 1.45, "conduction_offset_eV": -1.17, "work_of_separation_J_per_m2": 1.89, "shortest_distance_across_A": 1.79, "interface_dipole_eV": -0.3, "alignment": "straddling (type I), with the lower conduction edge in OsAl₂ and the higher valence edge in OsAl₂"}, "standard_errors": {}, "definitions": {"valence_offset_eV": "The film's valence edge less the substrate's.", "conduction_offset_eV": "The film's conduction edge less the substrate's.", "work_of_separation_J_per_m2": "The energy to part the interface into two relaxed slabs, with the film still strained.", "shortest_distance_across_A": "The shortest distance between an atom of the substrate and one of the film.", "interface_dipole_eV": "How far joining raises the film's levels against the substrate's, from where a common vacuum level puts them."}, "search": ["the learned potential PET-MAD, with D3's dispersion, relaxed 32 placings, and has a work of separation of 1.93 J/m² for this one", "CuScO₂ ends, before relaxing and in one cell of its face, in CuO₂, Sc₂ at 0.9 Å, CuO₂ at 1.9 Å, CuO₂ at 2.8 Å", "OsAl₂ ends, before relaxing and in one cell of its face, in Al, Os at 1.3 Å, Al at 2.7 Å"], "other_endings": [], "bonding": "shortest distance across 1.79 Å (Al–O, the film's atom first); contacts within 1.17 times their covalent radii and 0.7 Å of both atoms' shortest: Al–O 5.5 per nm² at 1.79–1.85 Å, Al–Cu 1.4 per nm² at 2.35 Å, Al–Sc 5.5 per nm² at 3.35 Å", "structure": {"cell_A": [[3.212, 0.0, 0.0], [0.0, 22.756, 0.0], [0.0, 0.0, 56.0]], "symbols": "Cu O O Sc Sc Cu O O Cu O O Sc Sc Cu O O Cu O O Sc Sc Cu O O Cu O O Sc Sc Cu O O Cu O O Sc Sc Cu O O Cu O O Sc Sc Cu O O Cu O O Sc Sc Cu O O Cu O O Sc Sc Cu O O Cu O O Sc Sc Cu O O Cu O O Sc Sc Cu O O Cu O O Sc Sc Cu O O Cu O O Sc Sc Cu O O Cu O O Sc Sc Cu O O Cu O O Sc Sc Cu O O Al Os Al Al Os Al Al Os Al Al Os Al Al Os Al Al Os Al Al Os Al Al Os Al Al Os Al Al Os Al Al Os Al Al Os Al Al Os Al Al Os Al Al Os Al Al Os Al Al Os Al Al Os Al Al Os Al Al Os Al Al Os Al Al Os Al Al Os Al Al Os Al Al Os Al Al Os Al Al Os Al Al Os Al Al Os Al Al Os Al Al Os Al Al Os Al Al Os Al Al Os Al Al Os Al Al Os Al Al Os Al Al Os Al Al Os Al Al Os Al Al Os Al Al Os Al", "substrate_atoms": 112, "positions_from_the_learned_potential_A": [[1.6, 2.84, 6.61], [1.61, 1.02, 6.57], [1.6, 4.66, 6.58], [3.21, 0.2, 7.45], [3.2, 5.48, 7.45], [1.61, 8.53, 8.44], [1.61, 10.36, 8.3], [1.61, 6.71, 8.3], [3.21, 2.84, 9.31], [0.0, 1.02, 9.31], [3.21, 4.67, 9.31], [1.61, 22.7, 10.18], [1.6, 5.74, 10.18], [0.0, 8.53, 11.09], [0.0, 10.35, 11.12], [3.21, 6.72, 11.12], [1.61, 2.84, 12.02], [1.61, 1.02, 12.02], [1.61, 4.67, 12.02], [0.0, 0.0, 12.95], [0.0, 5.69, 12.95], [1.61, 8.53, 13.87], [1.61, 10.36, 13.87], [1.61, 6.71, 13.87], [0.0, 2.84, 14.8], [0.0, 1.02, 14.8], [0.0, 4.67, 14.8], [1.61, 0.0, 15.73], [1.61, 5.69, 15.73], [3.21, 8.53, 16.66], [3.21, 10.36, 16.66], [3.21, 6.71, 16.66], [1.61, 2.84, 17.58], [1.61, 1.02, 17.58], [1.61, 4.67, 17.58], [0.0, 0.0, 18.51], [0.0, 5.69, 18.51], [1.61, 8.53, 19.44], [1.61, 10.36, 19.44], [1.61, 6.71, 19.44], [0.0, 2.84, 20.43], [0.0, 1.01, 20.43], [3.21, 4.68, 20.43], [1.61, 22.74, 21.31], [1.61, 5.7, 21.3], [0.0, 8.63, 22.23], [0.0, 10.48, 22.26], [0.0, 6.76, 22.23], [1.6, 2.84, 23.35], [1.61, 0.94, 23.34], [1.61, 4.73, 23.33], [0.0, 22.53, 24.12], [3.21, 5.9, 24.12], [1.61, 8.98, 24.28], [1.61, 10.78, 24.78], [1.61, 7.17, 24.73], [1.6, 14.22, 6.61], [1.61, 12.4, 6.57], [1.6, 16.03, 6.58], [3.21, 11.58, 7.45], [3.2, 16.86, 7.45], [1.61, 19.91, 8.44], [1.61, 21.74, 8.3], [1.61, 18.08, 8.3], [3.21, 14.22, 9.31], [0.0, 12.4, 9.31], [3.21, 16.05, 9.31], [1.61, 11.32, 10.18], [1.6, 17.12, 10.18], [0.0, 19.91, 11.09], [0.0, 21.73, 11.12], [3.21, 18.1, 11.12], [1.61, 14.22, 12.02], [1.61, 12.4, 12.02], [1.61, 16.05, 12.02], [0.0, 11.38, 12.95], [0.0, 17.07, 12.95], [1.61, 19.91, 13.87], [1.61, 21.74, 13.87], [1.61, 18.09, 13.87], [0.0, 14.22, 14.8], [0.0, 12.4, 14.8], [0.0, 16.05, 14.8], [1.61, 11.38, 15.73], [1.61, 17.07, 15.73], [3.21, 19.91, 16.66], [3.21, 21.74, 16.66], [3.21, 18.09, 16.66], [1.61, 14.22, 17.58], [1.61, 12.4, 17.58], [1.61, 16.05, 17.58], [0.0, 11.38, 18.51], [0.0, 17.07, 18.51], [1.61, 19.91, 19.44], [1.61, 21.74, 19.44], [1.61, 18.09, 19.44], [3.21, 14.22, 20.19], [0.0, 12.41, 20.3], [0.0, 16.04, 20.3], [1.61, 11.44, 21.22], [1.61, 17.01, 21.22], [0.0, 19.8, 22.23], [0.0, 21.67, 22.23], [0.0, 17.96, 22.26], [1.6, 14.22, 23.96], [1.61, 12.63, 22.87], [1.61, 15.8, 22.86], [3.21, 11.83, 23.9], [0.0, 16.6, 23.89], [1.61, 19.44, 24.27], [1.61, 21.26, 24.73], [1.61, 17.64, 24.77], [0.0, 22.35, 49.43], [1.61, 20.72, 48.16], [0.0, 22.35, 46.84], [1.61, 20.72, 45.42], [3.21, 22.35, 44.12], [1.6, 20.72, 42.79], [3.21, 22.35, 41.37], [1.6, 20.72, 40.05], [3.21, 22.35, 38.72], [1.6, 20.72, 37.3], [3.21, 22.35, 35.97], [1.6, 20.72, 34.64], [3.21, 22.35, 33.22], [1.6, 20.72, 31.89], [3.21, 22.34, 30.6], [1.61, 20.76, 29.14], [0.0, 22.41, 27.86], [1.61, 20.82, 26.51], [0.0, 19.1, 49.43], [1.61, 17.47, 48.16], [0.0, 19.1, 46.84], [1.61, 17.47, 45.42], [3.21, 19.09, 44.12], [1.6, 17.47, 42.79], [3.21, 19.09, 41.37], [1.6, 17.47, 40.05], [3.21, 19.09, 38.72], [1.6, 17.47, 37.3], [3.21, 19.09, 35.97], [1.6, 17.47, 34.64], [3.21, 19.09, 33.22], [1.6, 17.47, 31.89], [3.21, 19.1, 30.58], [1.61, 17.48, 29.15], [0.0, 19.16, 27.9], [1.61, 17.57, 26.56], [0.0, 15.84, 49.43], [1.61, 14.22, 48.16], [0.0, 15.84, 46.84], [1.61, 14.22, 45.42], [3.21, 15.84, 44.12], [1.6, 14.22, 42.79], [3.21, 15.84, 41.37], [1.6, 14.22, 40.05], [3.21, 15.84, 38.72], [1.6, 14.22, 37.3], [3.21, 15.84, 35.97], [1.6, 14.22, 34.64], [3.21, 15.84, 33.22], [1.6, 14.22, 31.89], [3.21, 15.82, 30.56], [1.61, 14.22, 29.04], [0.0, 15.88, 27.85], [1.61, 14.22, 26.35], [0.0, 12.59, 49.43], [1.61, 10.97, 48.16], [0.0, 12.59, 46.84], [1.61, 10.97, 45.42], [3.21, 12.59, 44.12], [1.6, 10.97, 42.79], [3.21, 12.59, 41.37], [1.6, 10.97, 40.05], [3.21, 12.59, 38.72], [1.6, 10.97, 37.3], [3.21, 12.59, 35.97], [1.6, 10.97, 34.64], [3.21, 12.59, 33.22], [1.6, 10.97, 31.89], [3.21, 12.61, 30.56], [1.61, 10.95, 29.15], [0.0, 12.55, 27.85], [1.61, 10.86, 26.56], [0.0, 9.34, 49.43], [1.61, 7.72, 48.16], [0.0, 9.34, 46.84], [1.61, 7.72, 45.42], [3.21, 9.34, 44.12], [1.6, 7.72, 42.79], [3.21, 9.34, 41.37], [1.6, 7.72, 40.05], [3.21, 9.34, 38.72], [1.6, 7.72, 37.3], [3.21, 9.34, 35.97], [1.6, 7.72, 34.64], [3.21, 9.34, 33.22], [1.6, 7.72, 31.89], [3.21, 9.34, 30.58], [1.61, 7.68, 29.15], [3.21, 9.27, 27.91], [1.61, 7.61, 26.51], [0.0, 6.09, 49.43], [1.61, 4.47, 48.16], [0.0, 6.09, 46.84], [1.61, 4.47, 45.42], [3.21, 6.09, 44.12], [1.6, 4.47, 42.79], [3.21, 6.09, 41.37], [1.6, 4.47, 40.05], [3.21, 6.09, 38.72], [1.6, 4.47, 37.3], [3.21, 6.09, 35.97], [1.6, 4.47, 34.64], [3.21, 6.09, 33.22], [1.6, 4.47, 31.89], [3.21, 6.1, 30.6], [1.61, 4.47, 29.19], [3.21, 6.03, 27.86], [1.61, 4.38, 26.59], [0.0, 2.84, 49.43], [1.61, 1.21, 48.16], [0.0, 2.84, 46.84], [1.61, 1.22, 45.42], [3.21, 2.84, 44.12], [1.6, 1.21, 42.79], [3.21, 2.84, 41.37], [1.6, 1.21, 40.05], [3.21, 2.84, 38.72], [1.6, 1.21, 37.3], [3.21, 2.84, 35.97], [1.6, 1.21, 34.64], [3.21, 2.84, 33.22], [1.6, 1.21, 31.89], [3.21, 2.84, 30.6], [1.61, 1.21, 29.19], [0.0, 2.84, 27.93], [1.61, 1.3, 26.59]], "relaxed_positions_A": [[1.6, 2.84, 6.61], [1.61, 1.02, 6.57], [1.6, 4.66, 6.58], [3.21, 0.2, 7.45], [3.2, 5.48, 7.45], [1.61, 8.53, 8.44], [1.61, 10.36, 8.3], [1.61, 6.71, 8.3], [3.21, 2.84, 9.31], [0.0, 1.02, 9.31], [3.21, 4.67, 9.31], [1.61, 22.7, 10.18], [1.6, 5.74, 10.18], [0.0, 8.53, 11.09], [0.0, 10.35, 11.12], [3.21, 6.72, 11.12], [1.61, 2.84, 12.02], [1.61, 1.02, 12.02], [1.61, 4.67, 12.02], [0.0, 0.0, 12.95], [0.0, 5.69, 12.95], [1.61, 8.53, 13.87], [1.61, 10.36, 13.87], [1.61, 6.71, 13.87], [0.0, 2.84, 14.8], [0.0, 1.02, 14.8], [0.0, 4.67, 14.8], [1.61, 0.0, 15.73], [1.61, 5.69, 15.73], [3.21, 8.53, 16.66], [3.21, 10.36, 16.66], [3.21, 6.71, 16.66], [1.61, 2.84, 17.58], [1.61, 1.02, 17.58], [1.61, 4.67, 17.58], [0.0, 0.0, 18.51], [0.0, 5.69, 18.51], [1.61, 8.53, 19.44], [1.61, 10.36, 19.44], [1.61, 6.71, 19.44], [0.0, 2.84, 20.43], [0.0, 1.01, 20.41], [3.21, 4.67, 20.41], [1.61, 22.74, 21.32], [1.61, 5.7, 21.32], [0.0, 8.64, 22.23], [0.0, 10.48, 22.25], [0.0, 6.78, 22.22], [1.61, 2.84, 23.26], [1.61, 0.95, 23.27], [1.61, 4.73, 23.26], [0.0, 22.55, 24.11], [3.21, 5.88, 24.12], [1.61, 8.98, 24.27], [1.61, 10.79, 24.77], [1.61, 7.16, 24.73], [1.6, 14.22, 6.61], [1.61, 12.4, 6.57], [1.6, 16.03, 6.58], [3.21, 11.58, 7.45], [3.2, 16.86, 7.45], [1.61, 19.91, 8.44], [1.61, 21.74, 8.3], [1.61, 18.08, 8.3], [3.21, 14.22, 9.31], [0.0, 12.4, 9.31], [3.21, 16.05, 9.31], [1.61, 11.32, 10.18], [1.6, 17.12, 10.18], [0.0, 19.91, 11.09], [0.0, 21.73, 11.12], [3.21, 18.1, 11.12], [1.61, 14.22, 12.02], [1.61, 12.4, 12.02], [1.61, 16.05, 12.02], [0.0, 11.38, 12.95], [0.0, 17.07, 12.95], [1.61, 19.91, 13.87], [1.61, 21.74, 13.87], [1.61, 18.09, 13.87], [0.0, 14.22, 14.8], [0.0, 12.4, 14.8], [0.0, 16.05, 14.8], [1.61, 11.38, 15.73], [1.61, 17.07, 15.73], [3.21, 19.91, 16.66], [3.21, 21.74, 16.66], [3.21, 18.09, 16.66], [1.61, 14.22, 17.58], [1.61, 12.4, 17.58], [1.61, 16.05, 17.58], [0.0, 11.38, 18.51], [0.0, 17.07, 18.51], [1.61, 19.91, 19.44], [1.61, 21.74, 19.44], [1.61, 18.09, 19.44], [3.21, 14.22, 20.17], [0.0, 12.41, 20.28], [0.0, 16.03, 20.28], [1.61, 11.45, 21.24], [1.61, 17.0, 21.24], [0.0, 19.8, 22.23], [0.0, 21.67, 22.22], [0.0, 17.96, 22.26], [1.61, 14.22, 24.02], [1.61, 12.66, 22.85], [1.61, 15.77, 22.85], [3.21, 11.88, 23.93], [0.0, 16.55, 23.93], [1.61, 19.46, 24.27], [1.61, 21.28, 24.73], [1.61, 17.65, 24.77], [0.0, 22.35, 49.48], [1.61, 20.72, 48.21], [0.0, 22.35, 46.9], [1.61, 20.72, 45.47], [3.21, 22.35, 44.18], [1.61, 20.72, 42.85], [3.21, 22.35, 41.43], [1.61, 20.72, 40.1], [3.21, 22.35, 38.77], [1.61, 20.72, 37.35], [3.21, 22.35, 36.02], [1.61, 20.72, 34.69], [3.21, 22.35, 33.27], [1.61, 20.72, 31.95], [3.21, 22.33, 30.62], [1.61, 20.75, 29.18], [0.0, 22.42, 27.9], [1.61, 20.82, 26.53], [0.0, 19.1, 49.48], [1.61, 17.47, 48.21], [0.0, 19.1, 46.9], [1.61, 17.47, 45.47], [3.21, 19.09, 44.18], [1.61, 17.47, 42.85], [3.21, 19.09, 41.43], [1.61, 17.47, 40.1], [3.21, 19.09, 38.77], [1.61, 17.47, 37.35], [3.21, 19.09, 36.02], [1.61, 17.47, 34.69], [3.21, 19.09, 33.27], [1.61, 17.47, 31.95], [3.21, 19.09, 30.6], [1.61, 17.48, 29.18], [0.0, 19.17, 27.91], [1.61, 17.55, 26.56], [0.0, 15.84, 49.48], [1.61, 14.22, 48.21], [0.0, 15.84, 46.9], [1.61, 14.22, 45.47], [3.21, 15.84, 44.18], [1.61, 14.22, 42.85], [3.21, 15.84, 41.43], [1.61, 14.22, 40.1], [3.21, 15.84, 38.77], [1.61, 14.22, 37.35], [3.21, 15.84, 36.02], [1.61, 14.22, 34.69], [3.21, 15.84, 33.27], [1.61, 14.22, 31.95], [3.21, 15.83, 30.59], [1.61, 14.22, 29.09], [0.0, 15.89, 27.88], [1.61, 14.22, 26.37], [0.0, 12.59, 49.48], [1.61, 10.97, 48.21], [0.0, 12.59, 46.9], [1.61, 10.97, 45.47], [3.21, 12.59, 44.18], [1.61, 10.97, 42.85], [3.21, 12.59, 41.43], [1.61, 10.97, 40.1], [3.21, 12.59, 38.77], [1.61, 10.97, 37.35], [3.21, 12.59, 36.02], [1.61, 10.97, 34.69], [3.21, 12.59, 33.27], [1.61, 10.97, 31.95], [3.21, 12.61, 30.59], [1.61, 10.96, 29.18], [0.0, 12.54, 27.87], [1.61, 10.89, 26.56], [0.0, 9.34, 49.48], [1.61, 7.72, 48.21], [0.0, 9.34, 46.9], [1.61, 7.72, 45.47], [3.21, 9.34, 44.18], [1.61, 7.72, 42.85], [3.21, 9.34, 41.43], [1.61, 7.72, 40.1], [3.21, 9.34, 38.77], [1.61, 7.72, 37.35], [3.21, 9.34, 36.02], [1.61, 7.72, 34.69], [3.21, 9.34, 33.27], [1.61, 7.72, 31.95], [3.21, 9.34, 30.6], [1.61, 7.69, 29.18], [3.21, 9.27, 27.91], [1.61, 7.61, 26.53], [0.0, 6.09, 49.48], [1.61, 4.47, 48.21], [0.0, 6.09, 46.9], [1.61, 4.47, 45.47], [3.21, 6.09, 44.18], [1.61, 4.47, 42.85], [3.21, 6.09, 41.43], [1.61, 4.47, 40.1], [3.21, 6.09, 38.77], [1.61, 4.47, 37.35], [3.21, 6.09, 36.02], [1.61, 4.47, 34.69], [3.21, 6.09, 33.27], [1.61, 4.47, 31.95], [3.21, 6.11, 30.62], [1.61, 4.47, 29.24], [3.21, 6.01, 27.9], [1.61, 4.35, 26.62], [0.0, 2.84, 49.48], [1.61, 1.21, 48.21], [0.0, 2.84, 46.9], [1.61, 1.22, 45.47], [3.21, 2.84, 44.18], [1.61, 1.21, 42.85], [3.21, 2.84, 41.43], [1.61, 1.21, 40.1], [3.21, 2.84, 38.77], [1.61, 1.21, 37.35], [3.21, 2.84, 36.02], [1.61, 1.21, 34.69], [3.21, 2.84, 33.27], [1.61, 1.21, 31.95], [3.21, 2.84, 30.64], [1.61, 1.21, 29.24], [0.0, 2.84, 28.02], [1.61, 1.33, 26.62]], "largest_force_eV_per_A": 0.017}, "notes_on_the_results": {"warnings": ["Alone, the slab of OsAl₂ has states deep in its gap, as a face that isn't fully reconstructed does. Its bare levels, the dipole and the work may therefore be far from a real surface's, and so may the line-up where the crystals hardly bond.", "The joined cell has next to no gap in r²SCAN, so the offsets depend on how the states there are filled."]}, "run_times": ["structure search with the learned potential PET-MAD and D3 (238 atoms): 455 s on 16 vCPUs (AMD EPYC).", "r²SCAN+rVV10 potentials and edges of a bulk crystal in our DFT code, 2 runs (3 to 8 atoms): 3 to 4 s each on 16 vCPUs (AMD EPYC).", "HSE06 band edges of a bulk crystal in our DFT code, 2 runs (3 to 8 atoms): 5 to 6 s each on 16 vCPUs (AMD EPYC).", "r²SCAN+rVV10 relaxation of a slab in our DFT code (238 atoms): 1,305 s on 60 vCPUs (Intel Xeon).", "r²SCAN+rVV10 single point of a slab in our DFT code (238 atoms): 462 s on 60 vCPUs (Intel Xeon).", "r²SCAN+rVV10 relaxation of a slab in our DFT code, 2 runs (112 to 126 atoms): 122 to 253 s each on 16 vCPUs (AMD EPYC).", "r²SCAN+rVV10 single point of a slab in our DFT code, 2 runs (112 to 126 atoms): 79 to 117 s each on 16 vCPUs (AMD EPYC)."]}